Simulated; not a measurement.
{"title": "On AlN(0001), with three F for every four top Al atoms, one Al atom takes 3 hfac in exchange for the surface's halide", "sort": "ligand exchange", "series": [{"series": "On fluorides and fluorinated surfaces, a metal atom takes 3 hfac in exchange for the surface's halide", "what_changes": "the surface", "here": "AlN(0001), with three F for every four top Al atoms"}, {"series": "On AlN(0001), with three F for every four top Al atoms, one Al atom takes 3 of an anionic ligand in exchange for the surface's halide", "what_changes": "the ligand", "here": "hfac"}, {"series": "On AlN(0001), with three F for every four top Al atoms, one Al atom takes one hfac after another", "what_changes": "their number", "here": 3}, {"series": "On fluorides and fluorinated surfaces, a metal atom takes as many hfac as its valence", "what_changes": "the surface", "here": "AlN(0001), with three F for every four top Al atoms"}], "method": "The structures were to be converged with r²SCAN+rVV10 on a slab, in the DFT code, after any search for them with a learned potential.", "no_result": "In 144 relaxations, from the site as it was prepared, the potential found no minimum for the Al atom with 3 hfac on it, or for a state on the way to it. Most often a ligand was no longer bonded to the reacting atom.", "run_times": ["r²SCAN+rVV10 relaxation, with the learned potential PET-MAD choosing the steps (152 atoms): 116 s on 16 vCPUs (AMD EPYC).", "r²SCAN+rVV10 single point, with a search for lower electronic states (152 atoms): 214 s on 16 vCPUs (AMD EPYC).", "search for low forms with the learned potential PET-MAD and D3(BJ), 3 runs (152 to 165 atoms): 2,307 to 5,016 s each on 16 vCPUs (AMD EPYC, Intel Xeon).", "rev-vdW-DF2 single point, with a search for lower electronic states (152 atoms): 305 s on 16 vCPUs (Intel Xeon).", "RPBE single point, with a search for lower electronic states (152 atoms): 114 s on 16 vCPUs (AMD EPYC).", "HSE06-D3(BJ) single point, with a search for lower electronic states (152 atoms): 786 s on 16 vCPUs (AMD EPYC).", "ωB97M-V single point, with a search for lower electronic states (152 atoms): 5,184 s on 16 vCPUs (Intel Xeon).", "search for a molecule's low forms with the learned potential OrbMol-v2, 2 runs (2 to 15 atoms): 16 to 82 s each on 8 vCPUs (AMD EPYC).", "r²SCAN+rVV10 relaxation of a molecule in the DFT code, with the learned potential OrbMol-v2 choosing the steps, 2 runs (2 to 15 atoms): 12 to 27 s each on 16 vCPUs (AMD EPYC).", "r²SCAN+rVV10 single point of a molecule in the DFT code, with a search for lower electronic states (15 atoms): 29 s on 16 vCPUs (AMD EPYC).", "rev-vdW-DF2 single point of a molecule in the DFT code, with a search for lower electronic states (15 atoms): 20 s on 16 vCPUs (AMD EPYC).", "RPBE single point of a molecule in the DFT code, with a search for lower electronic states (15 atoms): 13 s on 16 vCPUs (AMD EPYC).", "HSE06-D3(BJ) single point of a molecule in the DFT code, with a search for lower electronic states (15 atoms): 19 s on one H200.", "ωB97M-V single point of a molecule in the DFT code, with a search for lower electronic states (15 atoms): 22 s on one H200.", "r²SCAN+rVV10 single point of a molecule in the DFT code, with a search for lower electronic states (2 atoms): 32 s on 8 vCPUs (AMD EPYC).", "rev-vdW-DF2 single point of a molecule in the DFT code, with a search for lower electronic states (2 atoms): 18 s on 8 vCPUs (AMD EPYC).", "RPBE single point of a molecule in the DFT code, with a search for lower electronic states (2 atoms): 9 s on 8 vCPUs (AMD EPYC).", "HSE06-D3(BJ) single point of a molecule in the DFT code, with a search for lower electronic states (2 atoms): 19 s on 8 vCPUs (AMD EPYC).", "ωB97M-V single point of a molecule in the DFT code, with a search for lower electronic states (2 atoms): 66 s on 8 vCPUs (AMD EPYC)."]}